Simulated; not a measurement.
{"reaction": "Mo(C6H6)(CO)2 + N2H4 → Mo(C6H6)(NH2)2(CO)2", "what": "Oxidative addition in the gas: the metal inserts into the N–NH2 bond of N2H4.", "abbreviations": {"C6H6": "benzene, C6H6"}, "about": "One reaction of two uncharged molecules in the gas. The first is a precursor for atomic layer or chemical vapour deposition, a fragment of one or the product of its earlier exchanges, and the other a co-reactant, etchant, by-product or radical that it may meet. Such reactions run where doses overlap, and are only analogues of those on a surface. The reaction was listed by rule, so the same pair may react faster in another way, and its molecules may never have been made. Each is taken as a monomer, though some, such as BH3 and many of Al's, dimerise. Formulas show which atoms are joined, and no multiple bonds.", "method": {"program": "PySCF 2.15.1, in Gaussian basis sets with density fitting. Elements beyond Kr have scalar-relativistic core potentials, and lighter ones no relativity.", "search": "The learned potential OrbMol-v2 searched each molecule's shapes, conformers and spins. It sought the path from random guesses with the bonds half made, and by drawing the free molecules together, and followed each saddle down on both sides. Isomers of one complex are taken to interconvert freely.", "structures": "The lowest few forms of each molecule and the lowest path's saddles were relaxed in ωB97X-D3(BJ), in def2-TZVP with def2-SVP on C and H. So were that path's intermediates, and the reactants' complex and the deepest one where the potential binds them by over 34 kJ/mol, in one whole spin. That functional also gave the harmonic vibrations (by finite differences), the dipoles, the Mayer bond orders and the Hirshfeld charges, whose free atoms are spherical, spin-restricted Hartree–Fock ones.", "energies": "Single points on those structures in def2-TZVPD, with no counterpoise correction. ωB97M-V is the main method, and each molecule has the spin that is lowest in it. Open shells are unrestricted, and so is a singlet saddle, pair's complex or molecule with a partly filled d shell, where ωB97X-D3(BJ) finds that lower. Those states were tested for stability only in that functional, from which the others start. The d⁰ molecules of Cr, Ru and Os were tested too, unless a doubt says otherwise, but are taken as open shells only where all four functionals prefer that by 8 kJ/mol or more, since exact exchange favours it. Other singlet molecules are restricted and untested. r²SCAN has no exact exchange, and usually puts barriers too low. Spin–orbit coupling is left out, but for the levels of free O, OH and halogen atoms, which are from separate first-order PBE0 runs in our DFT code.", "thermal_terms": "Ideal gases at 1 bar, of rigid rotors with unscaled harmonic vibrations, each in one conformer. The entropy of modes under about 100 cm⁻¹ is damped by Grimme's formula. All the methods share these terms."}, "known_errors": ["Against measurements on small molecules, ωB97M-V missed three of our five marks. Its reaction enthalpies are off by 7 kJ/mol on average (8%) in 27 cases with no transition metal, which passed, and by 20 (24%) in 14 with one, which missed. Its 16 rates of abstraction are off threefold on average, which passed. Its 12 other rates are off twentyfold, and their changes between like cases by 106%, which missed. The worst are its only two of transition metals: Ti(NMe2)4 with NH3 is ten million times too slow, for no known reason, and Fe(CO)4 with H2, which changes spin, 20,000 times too fast. Its 20 activation energies are off by 7 kJ/mol (42%), which missed. In that order CCSD(T), which lacks that Ti case, is off by 6%, 16%, elevenfold, eightfold and 21%. Four more cases have no calculated rate. Nearly all the rates are of silanes and germanes, and none is of Mo, W, Ru, Rh or Ir, nor of an exchange between centres, a silylation, an addition to an oxo or a transfer of O.", "In 47 random cases with a rate, most of them small, a separate search from other random starts gave one over ten times higher in 1 (2%), by 300,000 times, and over ten times lower in 2.", "DFT refines only the potential's lowest saddle for a stage, unless that fails. "], "molecules": {"Mo(C6H6)(CO)2": {"spin": "singlet", "charges_e": ["Mo +0.32"], "dipole_D": 3.94, "symmetry_number": 1}, "N2H4": {"spin": "singlet", "reacting_bonds": ["N–N 1.42 Å, order 1.08"], "charges_e": ["N -0.23"], "dipole_D": 2.04, "symmetry_number": 2}, "Mo(C6H6)(NH2)2(CO)2": {"spin": "singlet", "reacting_bonds": ["Mo–N 1.96 Å, order 1.17"], "charges_e": ["Mo +0.40"], "dipole_D": 2.92, "symmetry_number": 1}}, "the_parted_bond_in_the_product": "N–N 3.34 Å, order 0.05", "reaction_enthalpy_at_298_K_kJ_mol": {"ωB97M-V": -184.3, "PW6B95-D3(BJ)": -178.3, "PBE0-D3(BJ)": -178.8, "r²SCAN-D4": -211.6, "range": "33.3 kJ/mol, 18% of their mean size", "signs": "agree"}, "of_which_zero_point_kJ_mol": -1.5, "reaction_entropy_at_298_K_J_mol_K": -142.1, "ωB97M-V_reaction_free_energy_at_1_bar_kJ_mol": {"100 °C": -130.8, "200 °C": -116.2, "300 °C": -101.8, "400 °C": -87.7}, "doubts": ["A single product has to lose its energy in collisions, so at a reactor's low pressure the rate can be far lower, or the product may fall apart in another way."], "run_times": ["search over shapes, conformers and spins, with the learned potential OrbMol-v2, 3 runs (6 to 23 atoms): 16 to 199 s each on 4 vCPUs (AMD EPYC).", "ωB97X-D3(BJ) relaxations and vibrations, and single points in four functionals, in PySCF (17 atoms): 4,476 s on 8 vCPUs (AMD EPYC).", "ωB97X-D3(BJ) relaxations and vibrations, and single points in four functionals, in PySCF (6 atoms): 35 s on 4 vCPUs (AMD EPYC).", "ωB97X-D3(BJ) relaxations and vibrations, and single points in four functionals, in PySCF (23 atoms): 4,814 s on 16 vCPUs (AMD EPYC).", "search for a reaction's path, with the learned potential OrbMol-v2, 3 runs (23 atoms): 854 to 1,353 s each on 16 vCPUs (AMD EPYC, Intel Xeon).", "ωB97X-D3(BJ) saddle search and vibrations, and single points in four functionals, in PySCF (23 atoms): 9,604 s on 16 vCPUs (AMD EPYC).", "ωB97X-D3(BJ) relaxation of a complex, its vibrations, and single points in four functionals, in PySCF (23 atoms): 3,125 s on 16 vCPUs (Intel Xeon)."]}